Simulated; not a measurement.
{"material": "P6₃/mmc MnTe(10-10) on P6₃cm GdInO₃(10-10)", "family": "junctions of semiconductors and insulators", "design": {"substrate": "GdInO3", "film": "MnTe", "fit": 1}, "method": "One abrupt interface between two stoichiometric slabs in vacuum, at 0 K, with the film strained to the substrate. Indices are on the axes of each space group's standard setting. Each crystal was relaxed beforehand in r²SCAN+rVV10 in VASP. The learned potential PET-MAD ranked its faces and endings, and with D3 chose the arrangement, and but for magnetic metals and some other magnets set the film's thinning and inner displacements and each slab's far face, which DFT holds as they are. r²SCAN+rVV10 in our DFT code (PAW, 480 eV, dipole correction) relaxed up to 6 Å on each side of the interface, and the same atoms of each slab alone, for up to three pairs of endings. The values are those of the pair with the highest work of separation less the cost of its two cuts, which is the potential's less what the bare slabs gain in DFT. Band edges are those of the unstrained bulk crystals in HSE06, plus any spin–orbit shift from r²SCAN in VASP, lined up by the atoms' potentials in each slab's middle, and followed to the interface along any field there.", "check_against_measurements": {"summary": "The valence offsets were compared with published measurements on 103 pairs, whatever face was measured, and the conduction offsets on 40, many of them derived from measured gaps. They were 0.91 and 0.93 eV off (root mean square). Half of the valence offsets were within 0.38 eV, but 19 missed by over 1 eV, and the worst by 3.9 eV. Sorted afterwards, those with a face that is said to be made neutral by a partly filled plane, or with a warning of a field, did no better than predicting no change, and those with a gap of over 6 eV were about 1.2 eV off. The work and the dipole are unchecked. About a fifth of the library was added after this comparison: most of its magnets, ordered alloys and semimetals, every crystal of over 24 atoms, and those with Pr, Nd or a noble gas.", "properties": {"valence offset": {"bar": "missed, with a mean error in a change of 0.92 eV, against a bar of 0.35 and 1.76 for predicting no change", "least_change_taken_as_resolved": "0.95 eV"}, "conduction offset": {"bar": "missed, with a mean error in a change of 0.70 eV, against a bar of 0.35 and 1.42 for predicting no change", "least_change_taken_as_resolved": "0.95 eV"}}}, "known_limit": "Where our DFT code holds a lanthanide's 4f shell in the core, it uses pslibrary's PAW files with an added f projector. That projector was set by agreement with VASP, so a repeat in VASP isn't wholly independent.", "warnings": ["HSE06 can miss a magnet's gap by over 1 eV. It makes those of iron(III)'s and chromium(III)'s oxides too wide, and those of manganese(II)'s compounds too narrow.", "The 4f electrons of Gd are held in the core, as for a trivalent atom, by pslibrary's PAW files with an added f projector that was set by agreement with VASP.", "Only those faces of GdInO₃ that have small cells were tried, so it may have one of lower energy.", "Nothing tests how far the two crystals would react in time, or whether this interface could be grown. Other faces, endings or oxygen contents can give very different values."], "substrate": {"formula": "GdInO3", "space_group": "P6_3cm", "lattice_lengths_A": [6.323, 6.323, 12.297], "face": "(10-10)", "cells_in_the_ending": 1, "outer_planes_before_relaxing": "Gd₂In₂O₄, O₂ at 0.3 Å, Gd₂In₂O₆ at 2.0 Å", "on_the_relaxed_bare_face": "each element's outermost atom lies at a depth of 0.0 Å for O, 0.2 Å for In and 0.3 Å for Gd", "hse06_gap_eV": 3.54, "r2scan_rvv10_gap_without_spin_orbit_coupling_eV": 2.57, "spin_orbit_coupling_included": true, "bare_ionisation_energy_eV": 6.39, "bare_electron_affinity_eV": 2.85}, "film": {"formula": "MnTe", "space_group": "P6_3/mmc", "lattice_lengths_A": [4.113, 4.113, 6.571], "face": "(10-10)", "cells_in_the_ending": 1, "outer_planes_before_relaxing": "Te, Mn₂ at 1.2 Å, Te at 2.4 Å", "on_the_relaxed_bare_face": "each element's outermost atom lies at a depth of 0.0 Å for Te and 1.4 Å for Mn", "space_group_note": "The group is that without the spins. The cell was relaxed in a magnetic order of lower symmetry.", "note": "The lattice lengths are the unstrained crystal's, and the bare levels the strained film's.", "hse06_gap_eV": 1.07, "r2scan_rvv10_gap_without_spin_orbit_coupling_eV": 0.75, "spin_orbit_coupling_included": true, "bare_ionisation_energy_eV": 5.28, "bare_electron_affinity_eV": 4.21}, "fit": "3 cells of MnTe(10-10) on 1 of GdInO₃(10-10), with [0001] along [1-210], in 77.8 Å² and 204 atoms; the film is strained by −0.3% and −3.8% in the plane and +1.7% along its normal", "values": {"valence_offset_eV": 0.9, "conduction_offset_eV": -1.57, "work_of_separation_J_per_m2": 0.33, "shortest_distance_across_A": 3.04, "interface_dipole_eV": -0.21, "alignment": "straddling (type I), with the lower conduction edge in MnTe and the higher valence edge in MnTe"}, "standard_errors": {"valence_offset_eV": 0.02, "conduction_offset_eV": 0.02, "interface_dipole_eV": 0.01, "shortest_distance_across_A": 0.02}, "definitions": {"valence_offset_eV": "The film's valence edge less the substrate's.", "conduction_offset_eV": "The film's conduction edge less the substrate's.", "work_of_separation_J_per_m2": "The energy to part the interface into two relaxed slabs, with the film still strained.", "shortest_distance_across_A": "The shortest distance between an atom of the substrate and one of the film.", "interface_dipole_eV": "How far joining raises the film's levels against the substrate's, from where a common vacuum level puts them.", "standard_errors": "Rough allowances for tied endings, a field in a slab, charge in r²SCAN's bands or a semimetal's gap on the k-mesh. They aren't statistical, and leave out the method's own error."}, "search": ["the learned potential PET-MAD, with D3's dispersion, relaxed 30 placings of 3 pairs of endings, and has a work of separation of 0.38 J/m² for this one", "GdInO₃ ends, before relaxing and in one cell of its face, in Gd₂In₂O₄, O₂ at 0.3 Å, Gd₂In₂O₆ at 2.0 Å", "MnTe ends, before relaxing and in one cell of its face, in Te, Mn₂ at 1.2 Å, Te at 2.4 Å", "the potential has no spin, and was given Y in place of Gd and Mg in place of Mn"], "other_endings": ["in the same DFT with GdInO₃ ending in Gd₂In₂O₄, O₂ at 0.3 Å, Gd₂In₂O₄ at 1.9 Å, O₂ at 2.1 Å, which ranks 0.00 J/m² behind: valence offset +0.86 eV, conduction offset −1.62 eV, dipole −0.24 eV and work of separation 0.34 J/m², with a bare ionisation energy of 6.38 eV for GdInO₃ and Te–In nearest across (its joined cell's furthest atom, of In, moved 0.28 Å)", "in the same DFT with GdInO₃ ending in Gd₂In₂O₆, Gd₂In₂O₄ at 1.8 Å, O₂ at 2.0 Å, which ranks 0.00 J/m² behind: valence offset +0.86 eV, conduction offset −1.61 eV, dipole −0.22 eV and work of separation 0.33 J/m², with a bare ionisation energy of 6.37 eV for GdInO₃ and Te–In nearest across (its joined cell's furthest atom, of In, moved 0.29 Å)", "another pair of endings ties with the first, in this ranking or in the potential's alone, so its values could have come first"], "bonding": "shortest distance across 3.04 Å (Te–In, the film's atom first); contacts within 1.17 times their covalent radii and 0.7 Å of both atoms' shortest: Te–In 1.3 per nm² at 3.04 Å, Te–Gd 2.6 per nm² at 3.44–3.60 Å", "magnetism": ["bulk MnTe is antiferromagnetic, with 4.3 µB on Mn, which came lowest from 6 collinear starts in VASP's r²SCAN before it was relaxed, by 33 meV for each magnetic atom; longer and non-collinear orders weren't tried, and the real crystal's may differ", "in our DFT code's spheres, which differ from VASP's, its magnetic atoms nearest the interface have 4.3 µB on Mn, against 4.3 µB on Mn at the bare face; inside the slab they have 4.3 µB on Mn", "MnTe's cells are counted as magnetic ones, and its slab's moments needn't cancel", "MnTe's spin–orbit shifts are for one arbitrary direction of its spins", "with spins started as in the bulk, the joined cell has 0.0 µB, and its parts 0.0"], "moments_of_the_structures_atoms_bohr_magnetons": [-0.0, -0.0, 0.0, 0.0, 0.0, 0.0, -0.0, -0.0, -0.0, -0.0, 0.0, 0.0, 0.0, 0.0, 0.0, 0.0, -0.0, -0.0, -0.0, -0.0, -0.0, -0.0, 0.0, 0.0, -0.0, 0.0, 0.0, 0.0, -0.0, -0.0, -0.0, -0.0, 0.0, 0.0, 0.0, 0.0, -0.0, 0.0, -0.0, -0.0, 0.0, 0.0, -0.0, -0.0, 0.0, 0.0, -0.0, -0.0, -0.0, -0.0, 0.0, -0.0, 0.0, 0.0, -0.0, -0.0, 0.0, 0.0, -0.0, -0.0, -0.0, -0.0, 0.0, -0.0, 0.0, 0.0, 0.0, 0.0, -0.0, -0.0, 0.0, 0.0, 0.0, 0.0, 0.0, 0.0, -0.0, -0.0, -0.0, -0.0, -0.0, -0.0, 0.0, 0.0, 0.0, 0.0, 0.0, 0.0, 0.0, 0.0, 0.0, 0.0, -0.0, -0.0, -0.0, 0.0, 0.0, 0.0, 0.0, -0.0, 0.0, 0.0, -0.0, 0.0, -0.0, -0.0, -0.0, 0.0, -0.0, 0.0, 0.0, 0.0, 0.0, 0.0, -0.0, -0.0, -0.0, 0.0, 0.0, -0.0, 0.0, 4.38, -4.38, 0.0, -0.0, 4.34, -4.34, 0.0, 0.0, 4.31, -4.31, 0.0, 0.0, 4.31, -4.31, -0.0, 0.0, 4.31, -4.31, 0.0, 0.0, 4.31, -4.31, -0.0, 0.0, 4.3, -4.29, -0.01, 0.0, 4.38, -4.38, 0.0, -0.0, 4.34, -4.34, 0.0, 0.0, 4.31, -4.31, -0.0, -0.0, 4.31, -4.31, -0.0, -0.0, 4.31, -4.31, -0.0, 0.0, 4.3, -4.31, 0.0, -0.01, 4.31, -4.29, 0.01, 0.0, 4.38, -4.38, 0.0, -0.0, 4.34, -4.34, 0.0, 0.0, 4.31, -4.31, -0.0, -0.0, 4.31, -4.31, -0.0, -0.0, 4.31, -4.31, -0.0, -0.0, 4.3, -4.31, -0.0, -0.0, 4.31, -4.33, 0.01], "structure": {"cell_A": [[6.323, 0.0, 0.0], [0.0, 12.297, 0.0], [0.0, 0.0, 61.44]], "symbols": "O O Gd Gd In In O O O O Gd Gd In In O O O O O O O O Gd Gd O O In In O O O O In In Gd Gd O O O O Gd Gd In In O O O O O O O O Gd Gd In In O O O O O O In In Gd Gd O O O O Gd Gd In In O O O O O O O O Gd Gd O O In In O O O O In In Gd Gd O O O O Gd Gd In In O O O O O O O O Gd Gd O O In In O O Te Mn Mn Te Te Mn Mn Te Te Mn Mn Te Te Mn Mn Te Te Mn Mn Te Te Mn Mn Te Te Mn Mn Te Te Mn Mn Te Te Mn Mn Te Te Mn Mn Te Te Mn Mn Te Te Mn Mn Te Te Mn Mn Te Te Mn Mn Te Te Mn Mn Te Te Mn Mn Te Te Mn Mn Te Te Mn Mn Te Te Mn Mn Te Te Mn Mn Te Te Mn Mn Te", "substrate_atoms": 120, "positions_from_the_learned_potential_A": [[1.78, 0.85, 6.96], [4.55, 7.0, 6.96], [6.25, 5.62, 7.25], [0.07, 11.77, 7.25], [1.84, 2.87, 7.17], [4.49, 9.02, 7.17], [6.12, 3.33, 7.01], [0.21, 9.48, 7.01], [2.12, 4.88, 7.18], [4.21, 11.03, 7.17], [3.18, 0.01, 8.78], [3.15, 6.16, 8.78], [1.12, 8.97, 8.8], [5.21, 2.82, 8.8], [3.18, 8.58, 8.85], [3.14, 2.43, 8.85], [1.27, 11.11, 8.93], [5.05, 4.96, 8.93], [0.89, 6.87, 8.82], [5.44, 0.72, 8.82], [4.14, 11.08, 10.5], [2.18, 4.94, 10.49], [0.0, 11.87, 10.7], [6.32, 5.72, 10.7], [0.02, 9.3, 10.62], [6.31, 3.15, 10.62], [4.24, 8.98, 10.66], [2.09, 2.83, 10.66], [4.3, 6.9, 10.82], [2.02, 0.75, 10.82], [5.18, 0.76, 12.29], [1.15, 6.91, 12.29], [5.27, 2.84, 12.45], [1.05, 8.99, 12.45], [3.16, 5.71, 12.45], [3.16, 11.86, 12.45], [3.16, 3.18, 12.45], [3.16, 9.32, 12.45], [5.36, 4.93, 12.6], [0.97, 11.08, 12.6], [6.32, 0.02, 14.27], [6.32, 6.17, 14.27], [4.21, 8.99, 14.27], [2.11, 2.84, 14.27], [6.32, 8.61, 14.27], [6.32, 2.46, 14.27], [4.39, 11.08, 14.27], [1.93, 4.93, 14.27], [4.03, 6.91, 14.27], [2.29, 0.76, 14.27], [0.97, 11.08, 15.95], [5.36, 4.93, 15.95], [3.16, 11.86, 16.1], [3.16, 5.71, 16.1], [1.05, 8.99, 16.1], [5.27, 2.84, 16.1], [3.16, 9.32, 16.1], [3.16, 3.18, 16.1], [1.15, 6.91, 16.26], [5.18, 0.76, 16.26], [2.02, 0.76, 17.77], [4.31, 6.91, 17.77], [2.11, 2.84, 17.92], [4.22, 8.99, 17.92], [0.0, 5.71, 17.92], [0.0, 11.86, 17.92], [0.0, 3.18, 17.92], [0.0, 9.32, 17.92], [2.2, 4.93, 18.08], [4.13, 11.08, 18.08], [3.16, 0.02, 19.75], [3.16, 6.17, 19.75], [1.05, 8.99, 19.75], [5.27, 2.84, 19.75], [3.16, 8.61, 19.75], [3.16, 2.46, 19.75], [1.23, 11.08, 19.75], [5.09, 4.93, 19.75], [0.87, 6.91, 19.75], [5.45, 0.76, 19.75], [4.13, 11.08, 21.42], [2.2, 4.93, 21.42], [6.32, 11.86, 21.58], [6.32, 5.71, 21.58], [6.32, 9.32, 21.58], [6.32, 3.18, 21.58], [4.22, 8.99, 21.58], [2.11, 2.84, 21.58], [4.31, 6.91, 21.73], [2.02, 0.76, 21.73], [5.19, 0.75, 23.2], [1.15, 6.91, 23.18], [5.26, 2.83, 23.38], [1.07, 8.98, 23.37], [3.16, 5.71, 23.34], [3.16, 11.87, 23.34], [3.15, 3.14, 23.41], [3.17, 9.3, 23.39], [5.35, 4.94, 23.51], [0.98, 11.08, 23.52], [0.01, 0.01, 25.26], [0.0, 6.15, 25.25], [4.26, 8.96, 25.2], [2.06, 2.83, 25.24], [0.02, 8.57, 25.17], [6.32, 2.44, 25.18], [4.43, 11.08, 25.08], [1.91, 4.98, 25.09], [4.05, 6.87, 25.17], [2.27, 0.71, 25.21], [1.04, 11.03, 26.88], [5.3, 4.9, 26.77], [3.25, 11.73, 26.78], [3.14, 5.66, 26.79], [3.33, 9.44, 26.99], [2.97, 3.36, 27.02], [1.28, 9.01, 26.88], [5.02, 2.87, 26.9], [1.37, 6.99, 27.09], [4.94, 0.83, 26.96], [1.77, 2.89, 54.48], [0.33, 0.84, 53.05], [3.22, 0.85, 53.06], [4.93, 2.89, 51.92], [1.78, 0.84, 50.57], [0.18, 2.89, 49.36], [3.36, 2.89, 49.36], [4.94, 4.94, 48.09], [1.77, 2.89, 46.9], [0.19, 0.84, 45.68], [3.36, 0.84, 45.68], [4.94, 2.89, 44.47], [1.77, 0.84, 43.28], [0.19, 2.89, 42.06], [3.36, 2.89, 42.06], [4.94, 4.94, 40.85], [1.77, 2.89, 39.66], [0.19, 0.84, 38.44], [3.36, 0.84, 38.44], [4.94, 2.89, 37.23], [1.77, 0.84, 36.03], [0.21, 2.9, 34.78], [3.35, 2.9, 34.77], [4.95, 4.96, 33.57], [1.79, 2.9, 32.23], [0.1, 0.8, 31.11], [3.48, 0.81, 31.19], [4.99, 2.89, 29.85], [1.77, 6.99, 54.48], [0.33, 4.94, 53.05], [3.22, 4.95, 53.06], [4.93, 6.99, 51.92], [1.78, 4.94, 50.57], [0.18, 6.99, 49.36], [3.36, 6.99, 49.36], [4.94, 9.04, 48.09], [1.77, 6.99, 46.9], [0.19, 4.94, 45.68], [3.36, 4.94, 45.68], [4.94, 6.99, 44.47], [1.77, 4.94, 43.28], [0.19, 6.99, 42.06], [3.36, 6.99, 42.06], [4.94, 9.04, 40.85], [1.77, 6.99, 39.66], [0.19, 4.94, 38.44], [3.36, 4.94, 38.44], [4.94, 6.99, 37.23], [1.77, 4.94, 36.03], [0.19, 7.02, 34.78], [3.34, 6.99, 34.79], [4.9, 9.04, 33.54], [1.73, 7.02, 32.19], [0.08, 5.01, 31.06], [3.47, 5.0, 31.16], [4.87, 6.98, 29.6], [1.77, 11.09, 54.48], [0.33, 9.04, 53.05], [3.22, 9.04, 53.06], [4.93, 11.09, 51.92], [1.78, 9.04, 50.57], [0.18, 11.09, 49.36], [3.36, 11.09, 49.36], [4.94, 0.84, 48.09], [1.77, 11.09, 46.9], [0.19, 9.04, 45.68], [3.36, 9.04, 45.68], [4.94, 11.09, 44.47], [1.77, 9.04, 43.28], [0.19, 11.09, 42.06], [3.36, 11.09, 42.06], [4.94, 0.84, 40.85], [1.77, 11.09, 39.66], [0.19, 9.04, 38.44], [3.36, 9.04, 38.44], [4.94, 11.09, 37.23], [1.77, 9.04, 36.03], [0.19, 11.07, 34.78], [3.34, 11.1, 34.78], [4.96, 0.84, 33.59], [1.74, 11.06, 32.2], [0.01, 9.03, 31.05], [3.43, 9.03, 31.01], [4.91, 11.11, 29.68]], "relaxed_positions_A": [[1.78, 0.85, 6.96], [4.55, 7.0, 6.96], [6.25, 5.62, 7.25], [0.07, 11.77, 7.25], [1.84, 2.87, 7.17], [4.49, 9.02, 7.17], [6.12, 3.33, 7.01], [0.21, 9.48, 7.01], [2.12, 4.88, 7.18], [4.21, 11.03, 7.17], [3.18, 0.01, 8.78], [3.15, 6.16, 8.78], [1.12, 8.97, 8.8], [5.21, 2.82, 8.8], [3.18, 8.58, 8.85], [3.14, 2.43, 8.85], [1.27, 11.11, 8.93], [5.05, 4.96, 8.93], [0.89, 6.87, 8.82], [5.44, 0.72, 8.82], [4.14, 11.08, 10.5], [2.18, 4.94, 10.49], [0.0, 11.87, 10.7], [6.32, 5.72, 10.7], [0.02, 9.3, 10.62], [6.31, 3.15, 10.62], [4.24, 8.98, 10.66], [2.09, 2.83, 10.66], [4.3, 6.9, 10.82], [2.02, 0.75, 10.82], [5.18, 0.76, 12.29], [1.15, 6.91, 12.29], [5.27, 2.84, 12.45], [1.05, 8.99, 12.45], [3.16, 5.71, 12.45], [3.16, 11.86, 12.45], [3.16, 3.18, 12.45], [3.16, 9.32, 12.45], [5.36, 4.93, 12.6], [0.97, 11.08, 12.6], [6.32, 0.02, 14.27], [6.32, 6.17, 14.27], [4.21, 8.99, 14.27], [2.11, 2.84, 14.27], [6.32, 8.61, 14.27], [6.32, 2.46, 14.27], [4.39, 11.08, 14.27], [1.93, 4.93, 14.27], [4.03, 6.91, 14.27], [2.29, 0.76, 14.27], [0.97, 11.08, 15.95], [5.36, 4.93, 15.95], [3.16, 11.86, 16.1], [3.16, 5.71, 16.1], [1.05, 8.99, 16.1], [5.27, 2.84, 16.1], [3.16, 9.32, 16.1], [3.16, 3.18, 16.1], [1.15, 6.91, 16.26], [5.18, 0.76, 16.26], [2.02, 0.76, 17.77], [4.31, 6.91, 17.77], [2.11, 2.84, 17.92], [4.22, 8.99, 17.92], [0.0, 5.71, 17.92], [0.0, 11.86, 17.92], [0.0, 3.18, 17.92], [0.0, 9.32, 17.92], [2.2, 4.93, 18.08], [4.13, 11.08, 18.08], [3.16, 0.02, 19.75], [3.16, 6.17, 19.75], [1.05, 8.99, 19.75], [5.27, 2.84, 19.75], [3.16, 8.61, 19.75], [3.16, 2.46, 19.75], [1.23, 11.08, 19.75], [5.09, 4.93, 19.75], [0.87, 6.91, 19.75], [5.45, 0.76, 19.75], [4.13, 11.08, 21.42], [2.2, 4.93, 21.42], [6.32, 11.86, 21.58], [6.32, 5.71, 21.58], [6.32, 9.32, 21.58], [6.32, 3.18, 21.58], [4.22, 8.99, 21.58], [2.11, 2.84, 21.58], [4.31, 6.91, 21.73], [2.02, 0.76, 21.73], [5.18, 0.76, 23.23], [1.15, 6.91, 23.22], [5.26, 2.83, 23.39], [1.07, 8.98, 23.38], [3.16, 5.71, 23.36], [3.16, 11.87, 23.36], [3.14, 3.15, 23.42], [3.18, 9.3, 23.41], [5.35, 4.93, 23.55], [0.98, 11.07, 23.56], [0.01, 0.02, 25.28], [-0.0, 6.17, 25.27], [4.27, 8.96, 25.23], [2.06, 2.83, 25.25], [0.02, 8.59, 25.2], [6.31, 2.45, 25.2], [4.43, 11.08, 25.14], [1.91, 4.96, 25.14], [4.04, 6.88, 25.22], [2.28, 0.72, 25.24], [1.01, 11.04, 26.95], [5.3, 4.9, 26.86], [3.23, 11.76, 26.85], [3.12, 5.65, 26.86], [3.32, 9.43, 27.03], [2.97, 3.33, 27.05], [1.27, 9.01, 26.92], [5.03, 2.88, 26.91], [1.34, 7.01, 27.16], [4.97, 0.85, 27.05], [1.77, 2.9, 54.38], [0.32, 0.85, 52.94], [3.22, 0.85, 52.95], [4.93, 2.9, 51.82], [1.77, 0.85, 50.46], [0.18, 2.9, 49.25], [3.36, 2.9, 49.25], [4.93, 4.95, 47.99], [1.77, 2.9, 46.79], [0.19, 0.85, 45.58], [3.35, 0.85, 45.58], [4.93, 2.9, 44.36], [1.77, 0.85, 43.17], [0.19, 2.9, 41.95], [3.35, 2.9, 41.96], [4.93, 4.95, 40.74], [1.77, 2.9, 39.55], [0.19, 0.85, 38.33], [3.35, 0.85, 38.33], [4.93, 2.9, 37.12], [1.77, 0.85, 35.93], [0.22, 2.9, 34.7], [3.34, 2.9, 34.7], [4.94, 4.97, 33.57], [1.8, 2.9, 32.22], [0.07, 0.81, 31.17], [3.51, 0.81, 31.21], [4.98, 2.9, 29.95], [1.77, 7.0, 54.38], [0.32, 4.95, 52.94], [3.22, 4.95, 52.95], [4.93, 7.0, 51.82], [1.77, 4.95, 50.46], [0.18, 7.0, 49.25], [3.36, 7.0, 49.25], [4.93, 9.05, 47.99], [1.77, 7.0, 46.79], [0.19, 4.95, 45.58], [3.35, 4.95, 45.58], [4.93, 7.0, 44.36], [1.77, 4.95, 43.17], [0.19, 7.0, 41.95], [3.35, 7.0, 41.96], [4.93, 9.05, 40.74], [1.77, 7.0, 39.55], [0.19, 4.95, 38.33], [3.35, 4.95, 38.33], [4.93, 7.0, 37.12], [1.77, 4.95, 35.93], [0.2, 7.02, 34.71], [3.33, 7.0, 34.71], [4.91, 9.04, 33.54], [1.74, 7.02, 32.17], [0.05, 5.01, 31.12], [3.5, 4.99, 31.18], [4.88, 6.98, 29.7], [1.77, 11.1, 54.38], [0.32, 9.05, 52.94], [3.22, 9.05, 52.95], [4.93, 11.1, 51.82], [1.77, 9.05, 50.46], [0.18, 11.1, 49.25], [3.36, 11.1, 49.25], [4.93, 0.85, 47.99], [1.77, 11.1, 46.79], [0.19, 9.05, 45.58], [3.35, 9.05, 45.58], [4.93, 11.1, 44.36], [1.77, 9.05, 43.17], [0.19, 11.1, 41.95], [3.35, 11.1, 41.96], [4.93, 0.85, 40.74], [1.77, 11.1, 39.55], [0.19, 9.05, 38.33], [3.35, 9.05, 38.33], [4.93, 11.1, 37.12], [1.77, 9.05, 35.93], [0.21, 11.07, 34.71], [3.33, 11.09, 34.71], [4.95, 0.84, 33.59], [1.75, 11.07, 32.18], [-0.02, 9.03, 31.1], [3.47, 9.04, 31.05], [4.94, 11.11, 29.77]], "largest_force_eV_per_A": 0.063}, "run_times": ["structure search with the learned potential PET-MAD and D3 (204 atoms): 607 s on 16 vCPUs (AMD EPYC).", "r²SCAN+rVV10 potentials and edges of a bulk crystal in our DFT code (30 atoms): 11 s on 16 vCPUs (AMD EPYC).", "HSE06 band edges of a bulk crystal in our DFT code (30 atoms): 59 s on 60 vCPUs (AMD EPYC).", "r²SCAN+rVV10 potentials and edges of a bulk crystal in our DFT code (4 atoms): 6 s on 16 vCPUs (AMD EPYC).", "HSE06 band edges of a bulk crystal in our DFT code (4 atoms): 14 s on 16 vCPUs (AMD EPYC).", "r²SCAN+rVV10 relaxation of a slab in our DFT code, 6 runs (204 atoms): 1,255 to 5,611 s each on 60 vCPUs (AMD EPYC, Intel Xeon).", "r²SCAN+rVV10 single point of a slab in our DFT code, 3 runs (204 atoms): 1,076 to 1,582 s each on 60 vCPUs (AMD EPYC, Intel Xeon).", "r²SCAN+rVV10 relaxation of a slab in our DFT code, 3 runs (120 atoms): 826 to 875 s each on 16 vCPUs (Intel Xeon).", "r²SCAN+rVV10 single point of a slab in our DFT code, 3 runs (120 atoms): 291 to 875 s each on 16 vCPUs (Intel Xeon).", "r²SCAN+rVV10 relaxation of a slab in our DFT code (84 atoms): 551 s on 16 vCPUs (Intel Xeon).", "r²SCAN+rVV10 single point of a slab in our DFT code (84 atoms): 179 s on 16 vCPUs (Intel Xeon)."]}